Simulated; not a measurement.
{"series": "Pairs of Sn on a site of Si with a defect between the sites in silicon, at the charge -1", "what_changes": "the partner", "about": "These values are gathered from the members' own records, and the series may have further members that aren't given here. A pair of members is compared in the methods that have both. The methods disagree on it if two put it in opposite orders, each by more than any stated margin, and it's otherwise too close to tell if one is within that margin. Signs are counted likewise. A percentage is null where the mean size is within the margin. Agreement between methods doesn't show that they're right.", "quantities": [{"quantity": "the relaxation volume with the Fermi level tied to the valence band's edge, in Å³", "methods_and_checks": ["Plane-wave PAW DFT, from supercells' stresses, with each method on its own lattice. Against measurements, and as a share of their mean size, HSE06 missed the volumes of 12 dopants in Si, Ge, GaAs and diamond by 20% on average, the pressure shifts of 16 levels in Si, Ge, GaAs and InP by 19%, and the traceless dipoles of 6 defects in Si and diamond by 26%, with every clear sign right. Most of those levels' shifts are largely the band's own. No other host was checked, and so no oxide or nitride."], "members": [{"member": "an interstitial C", "HSE06": 18.0, "DD-r²SCAN": 18.2, "r²SCAN": 18.1}, {"member": "an interstitial N", "HSE06": 13.4, "DD-r²SCAN": 13.5, "r²SCAN": 13.6}], "agreement": {"margin": 0.7, "all methods": {"on_each_member's_sign": {"agree": 2, "disagree": 0}, "on_each_pair's_order": {"agree": 1, "disagree": 0}}, "DD-r²SCAN against HSE06": {"on_each_member's_sign": {"agree": 2, "disagree": 0}, "on_each_pair's_order": {"agree": 1, "disagree": 0}, "mean_difference": 0.15, "mean_absolute_difference_as_percent_of_the_mean_size": 1.0, "mean_absolute_difference_in_changes_between_members_as_percent_of_their_mean_size": 2.2}, "r²SCAN against HSE06": {"on_each_member's_sign": {"agree": 2, "disagree": 0}, "on_each_pair's_order": {"agree": 1, "disagree": 0}, "mean_difference": 0.15, "mean_absolute_difference_as_percent_of_the_mean_size": 1.0, "mean_absolute_difference_in_changes_between_members_as_percent_of_their_mean_size": 2.2}}}]}